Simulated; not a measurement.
{"material": "Fm-3m ScSe(100) on P-3m1 CaCd₂As₂(0001)", "family": "metals on semiconductors and insulators", "design": {"substrate": "CaCd2As2", "film": "ScSe", "fit": 1}, "method": "One abrupt interface between two stoichiometric slabs in vacuum, at 0 K, with the film strained to the substrate. Indices are on the axes of each space group's standard setting. Each crystal was relaxed beforehand in r²SCAN+rVV10 in VASP. The learned potential PET-MAD ranked its faces and endings, and with D3 chose the arrangement, and but for magnetic metals and some other magnets set the film's thinning and inner displacements and each slab's far face, which DFT holds as they are. r²SCAN+rVV10 in our DFT code (PAW, 480 eV, dipole correction) relaxed up to 6 Å on each side of the interface, and the same atoms of each slab alone, for up to three pairs of endings. The values are those of the pair with the highest work of separation less the cost of its two cuts, which is the potential's less what the bare slabs gain in DFT. Band edges are those of the unstrained bulk crystals in HSE06, plus any spin–orbit shift from r²SCAN in VASP, lined up by the atoms' potentials in each slab's middle, and followed to the interface along any field there.", "check_against_measurements": {"summary": "The barriers were compared with published measurements on 249 pairs, whatever face was measured and with a pair's two barriers related by its measured gap, and were 0.45 eV off for electrons and 0.53 for holes (root mean square), with the largest misses on wide gaps. Their differences between two substrates under one metal beat predicting none, though for electrons only narrowly without the gaps of over 5 eV, but those between two metals on one substrate didn't: they were 0.44 eV off against 0.38, though 70% of those measured at 0.2 eV or more had the right sign. The works were compared with those of 62 pairs, mostly from liquid drops on ceramics or glass and then raised by 28% (the median by which the solid metals' calculated surface energies exceed their liquids' measured surface tensions), and were 0.76 J/m² too high on average, most of all on nitrides, SiC and diamond, and their differences were worse than predicting none (1.04 against 0.54 J/m²). The dipole is unchecked. Where two metals' barriers were calculated to differ by 0.65 eV or more, the measured difference was typically a third of that, so a ranking of metals is the calculation's, and may not hold in real contacts. The 25 electron barriers that were calculated at 0.6 eV or less, with 1.5 eV or more for holes, were 0.5 eV too low on average. About a fifth of the library was added after this comparison: most of its magnets, ordered alloys and semimetals, every crystal of over 24 atoms, and those with Pr, Nd or a noble gas. Eleven electron barriers with those metals, seven of them Cr's, were then 0.77 eV off, or 0.43 without Cr on BN, which was 2.2 eV too low. Three more were stopped unfinished.", "properties": {"electron barrier": {"bar": "missed, with an error in a change of substrate of 0.63 eV, against a bar of 0.40 and 1.31 for predicting no change", "least_change_taken_as_resolved": "0.65 eV"}, "hole barrier": {"bar": "missed, with an error in a change of substrate of 0.80 eV, against a bar of 0.40 and 1.71 for predicting no change", "least_change_taken_as_resolved": "0.8 eV"}}, "failed": {"a barrier's change between two metals on one substrate": "an error of 0.44 eV, against a bar of 0.40 and 0.38 for predicting no change", "work of separation": "an error in a change of 1.04 J/m², against a bar of 0.45 and 0.54 for predicting no change"}}, "known_limit": "Against measurements of liquid metals on crystals with a gap, this method's works of separation did worse than predicting no change. They are those of ideal, clean faces, and can be many times the measured ones, above all on diamond, SiC and nitrides.", "warnings": ["Nothing tests how far the two crystals would react in time, or whether this interface could be grown. Other faces, endings or oxygen contents can give very different values."], "caution": "Some of these results are doubtful; see the notes after them.", "substrate": {"formula": "CaCd2As2", "space_group": "P-3m1", "lattice_lengths_A": [4.398, 4.398, 7.155], "face": "(0001)", "cells_in_the_ending": 1, "outer_planes_before_relaxing": "Cd, As at 0.9 Å, Ca at 2.6 Å", "on_the_relaxed_bare_face": "each element's outermost atom lies at a depth of 0.0 Å for Cd, 0.6 Å for As and 2.4 Å for Ca", "hse06_gap_eV": 0.91, "r2scan_rvv10_gap_without_spin_orbit_coupling_eV": 0.77, "spin_orbit_coupling_included": true, "bare_ionisation_energy_eV": 4.22, "bare_electron_affinity_eV": 3.32}, "film": {"formula": "ScSe", "space_group": "Fm-3m", "lattice_lengths_A": [5.454, 5.454, 5.454], "face": "(100)", "cells_in_the_ending": 1, "outer_planes_before_relaxing": "ScSe, ScSe at 2.7 Å", "on_the_relaxed_bare_face": "each element's outermost atom lies at a depth of 0.0 Å for Se and 0.5 Å for Sc", "note": "The lattice lengths are the unstrained crystal's, and the bare levels the strained film's.", "bare_work_function_eV": 3.14}, "fit": "8 cells of ScSe(100) on 7 of CaCd₂As₂(0001), with [01-1] along [1-100], in 117.2 Å² and 220 atoms; the film is strained by −0.2% and −1.2% in the plane and +0.4% along its normal", "values": {"electron_barrier_eV": 0.14, "hole_barrier_eV": 0.77, "work_of_separation_J_per_m2": 0.73, "shortest_distance_across_A": 2.82, "interface_dipole_eV": -0.32}, "standard_errors": {"electron_barrier_eV": 0.2, "hole_barrier_eV": 0.2, "interface_dipole_eV": 0.2}, "definitions": {"electron_barrier_eV": "The substrate's conduction edge less the Fermi level.", "hole_barrier_eV": "The Fermi level less the substrate's valence edge.", "work_of_separation_J_per_m2": "The energy to part the interface into two relaxed slabs, with the film still strained.", "shortest_distance_across_A": "The shortest distance between an atom of the substrate and one of the film.", "interface_dipole_eV": "How far joining raises the film's levels against the substrate's, from where a common vacuum level puts them.", "standard_errors": "Rough allowances for tied endings, a field in a slab, charge in r²SCAN's bands or a semimetal's gap on the k-mesh. They aren't statistical, and leave out the method's own error."}, "search": ["the learned potential PET-MAD, with D3's dispersion, relaxed 32 placings, and has a work of separation of 0.79 J/m² for this one", "CaCd₂As₂ ends, before relaxing and in one cell of its face, in Cd, As at 0.9 Å, Ca at 2.6 Å", "ScSe ends, before relaxing and in one cell of its face, in ScSe, ScSe at 2.7 Å"], "other_endings": [], "bonding": "shortest distance across 2.82 Å (Se–Cd, the film's atom first); contacts within 1.17 times their covalent radii and 0.7 Å of both atoms' shortest: Se–Cd 4.3 per nm² at 2.82–2.97 Å, Sc–As 3.4 per nm² at 2.87–3.33 Å, Sc–Cd 7.7 per nm² at 2.99–3.51 Å", "structure": {"cell_A": [[0.0, 7.617, 0.0], [-15.392, -3.808, 0.0], [0.0, 0.0, 53.76]], "symbols": "Cd As Ca As Cd Cd As Ca As Cd Cd As Ca As Cd Cd As Ca As Cd Cd As Ca As Cd Cd As Ca As Cd Cd As Ca As Cd Cd As Ca As Cd Cd As Ca As Cd Cd As Ca As Cd Cd As Ca As Cd Cd As Ca As Cd Cd As Ca As Cd Cd As Ca As Cd Cd As Ca As Cd Cd As Ca As Cd Cd As Ca As Cd Cd As Ca As Cd Cd As Ca As Cd Cd As Ca As Cd Cd As Ca As Cd Cd As Ca As Cd Cd As Ca As Cd Cd As Ca As Cd Cd As Ca As Cd Cd As Ca As Cd Cd As Ca As Cd Cd As Ca As Cd Sc Se Sc Se Sc Se Sc Se Sc Se Sc Se Sc Se Sc Se Sc Se Sc Se Sc Se Sc Se Sc Se Sc Se Sc Se Sc Se Sc Se Sc Se Sc Se Sc Se Sc Se Sc Se Sc Se Sc Se Sc Se Sc Se Sc Se Sc Se Sc Se Sc Se Sc Se Sc Se Sc Se Sc Se Sc Se Sc Se Sc Se Sc Se Sc Se Sc Se", "substrate_atoms": 140, "positions_from_the_learned_potential_A": [[-11.0, 1.27, 6.9], [-13.2, 2.54, 7.47], [-13.19, 0.0, 9.27], [-10.99, 1.27, 10.95], [-13.19, 2.54, 11.87], [-10.99, 1.27, 13.77], [-13.19, 2.54, 14.71], [-13.19, -0.0, 16.4], [-10.99, 1.27, 18.08], [-13.19, 2.54, 19.02], [-10.99, 1.27, 20.93], [-13.19, 2.54, 21.87], [-13.19, -0.0, 23.55], [-10.99, 1.27, 25.24], [-13.19, 2.54, 26.18], [-10.99, 1.27, 28.08], [-13.19, 2.54, 29.02], [-13.2, 0.01, 30.64], [-11.06, 1.22, 32.68], [-13.2, 2.66, 33.03], [-6.6, 1.27, 6.9], [-8.8, 2.54, 7.47], [-8.79, 0.0, 9.27], [-6.6, 1.27, 10.95], [-8.8, 2.54, 11.87], [-6.6, 1.27, 13.77], [-8.8, 2.54, 14.71], [-8.8, -0.0, 16.4], [-6.6, 1.27, 18.08], [-8.8, 2.54, 19.02], [-6.6, 1.27, 20.93], [-8.8, 2.54, 21.87], [-8.8, -0.0, 23.55], [-6.6, 1.27, 25.24], [-8.8, 2.54, 26.18], [-6.6, 1.27, 28.08], [-8.79, 2.53, 29.03], [-8.79, 0.0, 30.66], [-6.71, 1.26, 32.68], [-8.89, 2.62, 33.07], [-8.8, 5.08, 6.9], [-11.0, -1.27, 7.47], [-10.99, 3.81, 9.27], [-8.8, 5.08, 10.95], [-10.99, -1.27, 11.87], [-8.8, 5.08, 13.77], [-10.99, -1.27, 14.71], [-10.99, 3.81, 16.4], [-8.8, 5.08, 18.08], [-10.99, -1.27, 19.02], [-8.8, 5.08, 20.93], [-10.99, -1.27, 21.87], [-10.99, 3.81, 23.55], [-8.8, 5.08, 25.24], [-10.99, -1.27, 26.18], [-8.8, 5.08, 28.08], [-10.99, -1.26, 29.02], [-10.99, 3.81, 30.6], [-8.75, 5.11, 32.35], [-11.0, -1.39, 33.18], [-2.2, 1.27, 6.9], [-4.4, 2.54, 7.47], [-4.4, 0.0, 9.27], [-2.2, 1.27, 10.95], [-4.4, 2.54, 11.87], [-2.2, 1.27, 13.77], [-4.4, 2.54, 14.71], [-4.4, -0.0, 16.4], [-2.2, 1.27, 18.08], [-4.4, 2.54, 19.02], [-2.2, 1.27, 20.93], [-4.4, 2.54, 21.87], [-4.4, -0.0, 23.55], [-2.2, 1.27, 25.24], [-4.4, 2.54, 26.18], [-2.2, 1.27, 28.08], [-4.41, 2.54, 29.04], [-4.4, -0.02, 30.66], [-2.24, 1.3, 32.35], [-4.43, 2.49, 33.12], [-4.4, 5.08, 6.9], [-6.6, -1.27, 7.47], [-6.59, 3.81, 9.27], [-4.4, 5.08, 10.95], [-6.6, -1.27, 11.87], [-4.4, 5.08, 13.77], [-6.6, -1.27, 14.71], [-6.6, 3.81, 16.4], [-4.4, 5.08, 18.08], [-6.6, -1.27, 19.02], [-4.4, 5.08, 20.93], [-6.6, -1.27, 21.87], [-6.6, 3.81, 23.55], [-4.4, 5.08, 25.24], [-6.6, -1.27, 26.18], [-4.4, 5.08, 28.08], [-6.59, -1.27, 29.04], [-6.61, 3.79, 30.66], [-4.29, 5.07, 32.69], [-6.57, -1.31, 33.14], [-13.19, -2.54, 6.9], [-0.0, 2.54, 7.47], [-15.39, -3.8, 9.27], [-13.19, -2.54, 10.95], [0.0, 2.54, 11.87], [-13.19, -2.54, 13.77], [0.0, 2.54, 14.71], [0.0, 0.0, 16.4], [-13.19, -2.54, 18.08], [0.0, 2.54, 19.02], [-13.19, -2.54, 20.93], [0.0, 2.54, 21.87], [0.0, 0.0, 23.55], [-13.19, -2.54, 25.24], [0.0, 2.54, 26.18], [-13.19, -2.54, 28.08], [-0.01, 2.55, 29.02], [-0.01, 0.01, 30.59], [-13.19, -2.51, 32.22], [-15.38, -1.4, 33.19], [-0.0, 5.08, 6.9], [-2.2, 6.35, 7.47], [-2.2, 3.81, 9.27], [-0.0, 5.08, 10.95], [-2.2, 6.35, 11.87], [0.0, 5.08, 13.77], [-2.2, 6.35, 14.71], [-2.2, 3.81, 16.4], [0.0, 5.08, 18.08], [-2.2, 6.35, 19.02], [0.0, 5.08, 20.93], [-2.2, 6.35, 21.87], [-2.2, 3.81, 23.55], [0.0, 5.08, 25.24], [-2.2, 6.35, 26.18], [0.0, 5.08, 28.08], [-2.21, 6.34, 29.03], [-2.21, 3.81, 30.66], [-15.34, 1.21, 32.67], [-2.11, 6.43, 33.07], [-11.29, 1.22, 46.49], [-13.21, 3.13, 46.86], [-13.21, 3.13, 44.07], [-11.29, 1.22, 43.92], [-11.29, 1.23, 41.27], [-13.21, 3.14, 41.27], [-13.21, 3.15, 38.58], [-11.29, 1.23, 38.46], [-11.26, 1.13, 35.51], [-13.22, 3.1, 35.82], [-11.29, -2.58, 46.49], [-13.21, -0.68, 46.86], [-13.21, -0.68, 44.07], [-11.29, -2.58, 43.92], [-11.29, -2.57, 41.27], [-13.21, -0.67, 41.27], [-13.21, -0.7, 38.53], [-11.29, -2.58, 38.61], [-11.31, -2.56, 36.04], [-13.22, -0.69, 35.8], [-15.14, 1.22, 46.49], [-1.67, 6.94, 46.86], [-1.67, 6.94, 44.07], [-15.14, 1.22, 43.92], [-15.14, 1.23, 41.27], [-1.67, 6.95, 41.27], [-1.67, 6.96, 38.58], [-15.14, 1.23, 38.47], [-15.17, 1.12, 35.49], [-1.65, 6.91, 35.84], [-15.14, -2.58, 46.49], [-1.67, 3.13, 46.86], [-1.67, 3.13, 44.07], [-15.14, -2.58, 43.92], [-15.14, -2.57, 41.27], [-1.67, 3.14, 41.27], [-1.67, 3.11, 38.54], [-15.14, -2.58, 38.61], [-15.13, -2.56, 36.04], [-1.71, 3.11, 35.81], [-3.59, 5.03, 46.49], [-5.52, -0.68, 46.86], [-5.52, -0.68, 44.07], [-3.59, 5.03, 43.92], [-3.59, 5.04, 41.27], [-5.52, -0.67, 41.27], [-5.52, -0.68, 38.55], [-3.59, 5.04, 38.49], [-3.66, 4.98, 35.69], [-5.49, -0.7, 35.84], [-3.59, 1.22, 46.49], [-5.52, 3.13, 46.86], [-5.52, 3.13, 44.07], [-3.59, 1.22, 43.92], [-3.59, 1.23, 41.27], [-5.52, 3.14, 41.27], [-5.51, 3.13, 38.55], [-3.6, 1.22, 38.6], [-3.57, 1.21, 36.0], [-5.55, 3.1, 35.84], [-7.44, 5.03, 46.49], [-9.37, -0.68, 46.86], [-9.36, -0.68, 44.07], [-7.44, 5.03, 43.92], [-7.44, 5.04, 41.27], [-9.36, -0.67, 41.27], [-9.36, -0.7, 38.53], [-7.44, 5.03, 38.59], [-7.47, 5.02, 36.0], [-9.33, -0.7, 35.8], [-7.44, 1.22, 46.49], [-9.37, 3.13, 46.86], [-9.36, 3.13, 44.07], [-7.44, 1.22, 43.92], [-7.44, 1.23, 41.27], [-9.36, 3.14, 41.27], [-9.36, 3.15, 38.57], [-7.45, 1.22, 38.5], [-7.39, 1.17, 35.73], [-9.39, 3.11, 35.84]], "relaxed_positions_A": [[-11.0, 1.27, 6.9], [-13.2, 2.54, 7.47], [-13.19, 0.0, 9.27], [-10.99, 1.27, 10.95], [-13.19, 2.54, 11.87], [-10.99, 1.27, 13.77], [-13.19, 2.54, 14.71], [-13.19, 0.0, 16.4], [-10.99, 1.27, 18.08], [-13.19, 2.54, 19.02], [-10.99, 1.27, 20.93], [-13.19, 2.54, 21.87], [-13.19, 0.0, 23.55], [-10.99, 1.27, 25.24], [-13.19, 2.54, 26.18], [-10.99, 1.27, 28.08], [-13.19, 2.54, 29.0], [-13.19, 0.01, 30.68], [-11.04, 1.22, 32.6], [-13.2, 2.67, 33.02], [-6.6, 1.27, 6.9], [-8.8, 2.54, 7.47], [-8.79, 0.0, 9.27], [-6.6, 1.27, 10.95], [-8.8, 2.54, 11.87], [-6.6, 1.27, 13.77], [-8.8, 2.54, 14.71], [-8.8, 0.0, 16.4], [-6.6, 1.27, 18.08], [-8.8, 2.54, 19.02], [-6.6, 1.27, 20.93], [-8.8, 2.54, 21.87], [-8.8, 0.0, 23.55], [-6.6, 1.27, 25.24], [-8.8, 2.54, 26.18], [-6.6, 1.27, 28.08], [-8.79, 2.53, 29.01], [-8.81, -0.01, 30.72], [-6.67, 1.27, 32.6], [-8.86, 2.6, 33.1], [-8.8, 5.08, 6.9], [-11.0, -1.27, 7.47], [-10.99, 3.81, 9.27], [-8.8, 5.08, 10.95], [-10.99, -1.27, 11.87], [-8.8, 5.08, 13.77], [-10.99, -1.27, 14.71], [-10.99, 3.81, 16.4], [-8.8, 5.08, 18.08], [-10.99, -1.27, 19.02], [-8.8, 5.08, 20.93], [-10.99, -1.27, 21.87], [-10.99, 3.81, 23.55], [-8.8, 5.08, 25.24], [-10.99, -1.27, 26.18], [-8.8, 5.08, 28.08], [-10.99, -1.26, 28.99], [-10.97, 3.82, 30.66], [-8.77, 5.11, 32.37], [-11.07, -1.41, 33.29], [-2.2, 1.27, 6.9], [-4.4, 2.54, 7.47], [-4.4, 0.0, 9.27], [-2.2, 1.27, 10.95], [-4.4, 2.54, 11.87], [-2.2, 1.27, 13.77], [-4.4, 2.54, 14.71], [-4.4, 0.0, 16.4], [-2.2, 1.27, 18.08], [-4.4, 2.54, 19.02], [-2.2, 1.27, 20.93], [-4.4, 2.54, 21.87], [-4.4, 0.0, 23.55], [-2.2, 1.27, 25.24], [-4.4, 2.54, 26.18], [-2.2, 1.27, 28.08], [-4.4, 2.54, 29.02], [-4.41, -0.01, 30.72], [-2.22, 1.31, 32.35], [-4.39, 2.5, 33.18], [-4.4, 5.08, 6.9], [-6.6, -1.27, 7.47], [-6.59, 3.81, 9.27], [-4.4, 5.08, 10.95], [-6.6, -1.27, 11.87], [-4.4, 5.08, 13.77], [-6.6, -1.27, 14.71], [-6.6, 3.81, 16.4], [-4.4, 5.08, 18.08], [-6.6, -1.27, 19.02], [-4.4, 5.08, 20.93], [-6.6, -1.27, 21.87], [-6.6, 3.81, 23.55], [-4.4, 5.08, 25.24], [-6.6, -1.27, 26.18], [-4.4, 5.08, 28.08], [-6.59, -1.27, 29.02], [-6.58, 3.8, 30.72], [-4.32, 5.07, 32.62], [-6.6, -1.3, 33.18], [-13.19, -2.54, 6.9], [-0.0, 2.54, 7.47], [-15.39, -3.8, 9.27], [-13.19, -2.54, 10.95], [0.0, 2.54, 11.87], [-13.19, -2.54, 13.77], [0.0, 2.54, 14.71], [0.0, 0.0, 16.4], [-13.19, -2.54, 18.08], [0.0, 2.54, 19.02], [-13.19, -2.54, 20.93], [0.0, 2.54, 21.87], [0.0, 0.0, 23.55], [-13.19, -2.54, 25.24], [0.0, 2.54, 26.18], [-13.19, -2.54, 28.08], [-0.01, 2.55, 28.99], [-0.02, 0.02, 30.65], [-13.19, -2.51, 32.13], [-15.32, -1.41, 33.29], [-0.0, 5.08, 6.9], [-2.2, 6.35, 7.47], [-2.2, 3.81, 9.27], [-0.0, 5.08, 10.95], [-2.2, 6.35, 11.87], [0.0, 5.08, 13.77], [-2.2, 6.35, 14.71], [-2.2, 3.81, 16.4], [0.0, 5.08, 18.08], [-2.2, 6.35, 19.02], [0.0, 5.08, 20.93], [-2.2, 6.35, 21.87], [-2.2, 3.81, 23.55], [0.0, 5.08, 25.24], [-2.2, 6.35, 26.18], [0.0, 5.08, 28.08], [-2.2, 6.34, 29.01], [-2.18, 3.8, 30.72], [-15.35, 1.21, 32.59], [-2.13, 6.42, 33.09], [-11.29, 1.2, 46.54], [-13.22, 3.11, 46.91], [-13.22, 3.11, 44.12], [-11.29, 1.2, 43.97], [-11.29, 1.21, 41.31], [-13.21, 3.12, 41.31], [-13.22, 3.12, 38.59], [-11.29, 1.21, 38.51], [-11.27, 1.03, 35.45], [-13.22, 3.08, 35.82], [-11.29, -2.6, 46.54], [-13.22, -0.7, 46.91], [-13.22, -0.7, 44.12], [-11.29, -2.6, 43.97], [-11.29, -2.6, 41.31], [-13.21, -0.69, 41.31], [-13.22, -0.73, 38.54], [-11.29, -2.6, 38.65], [-11.28, -2.54, 36.04], [-13.22, -0.72, 35.83], [-15.14, 1.2, 46.54], [-1.67, 6.92, 46.91], [-1.67, 6.92, 44.12], [-15.14, 1.2, 43.97], [-15.14, 1.21, 41.31], [-1.67, 6.93, 41.31], [-1.66, 6.93, 38.58], [-15.14, 1.2, 38.51], [-15.16, 1.03, 35.45], [-1.62, 6.9, 35.84], [-15.14, -2.6, 46.54], [-1.67, 3.11, 46.91], [-1.67, 3.11, 44.12], [-15.14, -2.6, 43.97], [-15.14, -2.6, 41.31], [-1.67, 3.12, 41.31], [-1.66, 3.1, 38.55], [-15.14, -2.6, 38.65], [-15.16, -2.55, 36.05], [-1.75, 3.1, 35.85], [-3.6, 5.01, 46.54], [-5.52, -0.7, 46.91], [-5.52, -0.7, 44.12], [-3.6, 5.01, 43.97], [-3.59, 5.02, 41.31], [-5.52, -0.69, 41.31], [-5.54, -0.7, 38.56], [-3.6, 5.02, 38.56], [-3.62, 4.98, 35.8], [-5.48, -0.7, 35.86], [-3.6, 1.2, 46.54], [-5.52, 3.11, 46.91], [-5.52, 3.11, 44.12], [-3.6, 1.2, 43.97], [-3.59, 1.21, 41.31], [-5.52, 3.12, 41.31], [-5.5, 3.11, 38.56], [-3.6, 1.2, 38.64], [-3.59, 1.19, 36.02], [-5.56, 3.1, 35.85], [-7.44, 5.01, 46.54], [-9.37, -0.7, 46.91], [-9.37, -0.7, 44.12], [-7.45, 5.01, 43.97], [-7.44, 5.02, 41.31], [-9.37, -0.69, 41.31], [-9.37, -0.71, 38.56], [-7.44, 5.01, 38.63], [-7.45, 5.0, 36.01], [-9.29, -0.71, 35.86], [-7.44, 1.2, 46.54], [-9.37, 3.11, 46.91], [-9.37, 3.11, 44.12], [-7.45, 1.2, 43.97], [-7.44, 1.21, 41.31], [-9.37, 3.12, 41.31], [-9.37, 3.11, 38.58], [-7.44, 1.21, 38.57], [-7.42, 1.17, 35.84], [-9.43, 3.09, 35.84]], "largest_force_eV_per_A": 0.049}, "notes_on_the_results": {"warnings": ["The Fermi level has reached r²SCAN's own conduction band, whose carriers hold it back, so the barriers are less sure. The edges are read just behind the relaxed atoms."]}, "run_times": ["structure search with the learned potential PET-MAD and D3 (220 atoms): 235 s on 16 vCPUs (AMD EPYC).", "r²SCAN+rVV10 potentials and edges of a bulk crystal in our DFT code (5 atoms): 4 s on 16 vCPUs (AMD EPYC).", "HSE06 band edges of a bulk crystal in our DFT code (5 atoms): 9 s on 16 vCPUs (AMD EPYC).", "r²SCAN+rVV10 relaxation of a slab in our DFT code, 3 runs (80 to 220 atoms): 121 to 1,681 s each on 16 vCPUs (AMD EPYC, Intel Xeon).", "r²SCAN+rVV10 single point of a slab in our DFT code (220 atoms): 371 s on 60 vCPUs (Intel Xeon).", "r²SCAN+rVV10 single point of a slab in our DFT code, 2 runs (80 to 140 atoms): 73 to 208 s each on 16 vCPUs (AMD EPYC, Intel Xeon)."]}